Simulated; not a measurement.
{"material": "P6₃22 CaTa₄O₁₁(11-20) on F-43m SiGe(110)", "family": "junctions of semiconductors and insulators", "design": {"substrate": "SiGe", "film": "CaTa4O11", "fit": 1}, "method": "One abrupt interface between two stoichiometric slabs in vacuum, at 0 K, with the film strained to the substrate. Indices are on the axes of each space group's standard setting. Each crystal was relaxed beforehand in r²SCAN+rVV10 in VASP. The learned potential PET-MAD ranked its faces and endings, and with D3 chose the arrangement, and but for magnetic metals and some other magnets set the film's thinning and inner displacements and each slab's far face, which DFT holds as they are. r²SCAN+rVV10 in our DFT code (PAW, 480 eV, dipole correction) relaxed up to 6 Å on each side of the interface, and the same atoms of each slab alone, for up to three pairs of endings. The values are those of the pair with the highest work of separation less the cost of its two cuts, which is the potential's less what the bare slabs gain in DFT. Band edges are those of the unstrained bulk crystals in HSE06, plus any spin–orbit shift from r²SCAN in VASP, lined up by the atoms' potentials in each slab's middle, and followed to the interface along any field there.", "check_against_measurements": {"summary": "The valence offsets were compared with published measurements on 103 pairs, whatever face was measured, and the conduction offsets on 40, many of them derived from measured gaps. They were 0.91 and 0.93 eV off (root mean square). Half of the valence offsets were within 0.38 eV, but 19 missed by over 1 eV, and the worst by 3.9 eV. Sorted afterwards, those with a face that is said to be made neutral by a partly filled plane, or with a warning of a field, did no better than predicting no change, and those with a gap of over 6 eV were about 1.2 eV off. The work and the dipole are unchecked. About a fifth of the library was added after this comparison: most of its magnets, ordered alloys and semimetals, every crystal of over 24 atoms, and those with Pr, Nd or a noble gas.", "properties": {"valence offset": {"bar": "missed, with a mean error in a change of 0.92 eV, against a bar of 0.35 and 1.76 for predicting no change", "least_change_taken_as_resolved": "0.95 eV"}, "conduction offset": {"bar": "missed, with a mean error in a change of 0.70 eV, against a bar of 0.35 and 1.42 for predicting no change", "least_change_taken_as_resolved": "0.95 eV"}}}, "known_limit": "Our DFT code often warns that a k-mesh, which is shifted off Γ, lacks the crystal's symmetry. For 107 bulk crystals with that warning, the HSE06 gaps were within 0.1 eV of VASP's. Its effect on the slabs is untested.", "warnings": ["Only those faces of CaTa₄O₁₁ that have small cells were tried, so it may have one of lower energy.", "Nothing tests how far the two crystals would react in time, or whether this interface could be grown. Other faces, endings or oxygen contents can give very different values."], "caution": "Some of these results are doubtful; see the notes after them.", "substrate": {"formula": "SiGe", "space_group": "F-43m", "lattice_lengths_A": [5.53, 5.53, 5.53], "face": "(110)", "cells_in_the_ending": 1, "outer_planes_before_relaxing": "SiGe, SiGe at 2.0 Å", "on_the_relaxed_bare_face": "each element's outermost atom lies at a depth of 0.0 Å for Ge and 0.8 Å for Si", "hse06_gap_eV": 1.01, "r2scan_rvv10_gap_without_spin_orbit_coupling_eV": 0.72, "spin_orbit_coupling_included": true, "bare_ionisation_energy_eV": 5.11, "bare_electron_affinity_eV": 4.1}, "film": {"formula": "CaTa4O11", "space_group": "P6_322", "lattice_lengths_A": [6.202, 6.202, 12.276], "face": "(11-20)", "cells_in_the_ending": 1, "outer_planes_before_relaxing": "O₃, Ta₃O₂ at 0.5 Å, O₄ at 0.9 Å, Ca₂Ta₂O₄ at 1.5 Å (the cut goes through a plane of O₆, and leaves it partly filled, with O₃)", "on_the_relaxed_bare_face": "each element's outermost atom lies at a depth of 0.0 Å for O, 0.7 Å for Ta and 1.4 Å for Ca", "note": "The lattice lengths are the unstrained crystal's, and the bare levels the strained film's.", "hse06_gap_eV": 4.95, "r2scan_rvv10_gap_without_spin_orbit_coupling_eV": 4.12, "spin_orbit_coupling_included": true, "bare_ionisation_energy_eV": 8.27, "bare_electron_affinity_eV": 3.32}, "fit": "1 cell of CaTa₄O₁₁(11-20) on 6 of SiGe(110), with [1-100] along [001], in 129.8 Å² and 348 atoms; the film is strained by +3.0% and −4.4% in the plane and +0.3% along its normal", "values": {"valence_offset_eV": -3.73, "conduction_offset_eV": 0.21, "work_of_separation_J_per_m2": 1.22, "shortest_distance_across_A": 1.66, "interface_dipole_eV": -0.57, "alignment": "straddling (type I), with the lower conduction edge in SiGe and the higher valence edge in SiGe"}, "standard_errors": {}, "definitions": {"valence_offset_eV": "The film's valence edge less the substrate's.", "conduction_offset_eV": "The film's conduction edge less the substrate's.", "work_of_separation_J_per_m2": "The energy to part the interface into two relaxed slabs, with the film still strained.", "shortest_distance_across_A": "The shortest distance between an atom of the substrate and one of the film.", "interface_dipole_eV": "How far joining raises the film's levels against the substrate's, from where a common vacuum level puts them."}, "search": ["the learned potential PET-MAD, with D3's dispersion, relaxed 30 placings of 3 pairs of endings, and has a work of separation of 1.20 J/m² for this one", "SiGe ends, before relaxing and in one cell of its face, in SiGe, SiGe at 2.0 Å", "CaTa₄O₁₁ ends, before relaxing and in one cell of its face, in O₃, Ta₃O₂ at 0.5 Å, O₄ at 0.9 Å, Ca₂Ta₂O₄ at 1.5 Å (the cut goes through a plane of O₆, and leaves it partly filled, with O₃)", "the far face of SiGe, away from the interface, is capped with hydrogen, which the count of atoms includes", "CaTa₄O₁₁ is chiral, and the search may have laid it in either hand"], "other_endings": ["in the same DFT with CaTa₄O₁₁ ending in TaO₄, Ca₂Ta₂O₄ at 0.9 Å, TaO₄ at 1.6 Å, Ta₂O₂ at 1.9 Å (the cut goes through a plane of Ta₃O₆, and leaves it partly filled, with TaO₄), which ranks 0.37 J/m² behind: valence offset −3.11 eV, conduction offset +0.84 eV, dipole −0.33 eV and work of separation 0.99 J/m², with a bare ionisation energy of 7.88 eV for CaTa₄O₁₁ and O–Si nearest across (its joined cell's furthest atom, of O, moved 1.14 Å; less sure, for states deep in a bare slab's gap and a rearranged bare slab)", "in the same DFT with CaTa₄O₁₁ ending in Ta₂O₂, O₆ at 0.6 Å, Ta₃O₂ at 1.1 Å, O₄ at 1.4 Å (the cut goes through a plane of Ta₃O₄, and leaves it partly filled, with Ta₂O₂), which ranks 0.51 J/m² behind: valence offset −3.80 eV, conduction offset +0.15 eV, dipole +0.74 eV and work of separation 0.86 J/m², with a bare ionisation energy of 9.64 eV for CaTa₄O₁₁ and O–Si nearest across (its joined cell's furthest atom, of O, moved 0.70 Å; less sure, for states deep in a bare slab's gap and a rearranged bare slab)"], "bonding": "shortest distance across 1.66 Å (O–Si, the film's atom first); contacts within 1.17 times their covalent radii and 0.7 Å of both atoms' shortest: O–Si 3.9 per nm² at 1.66–1.75 Å, O–Ge 0.8 per nm² at 2.05 Å, Ta–Ge 3.9 per nm² at 2.59–3.06 Å, Ta–Si 0.8 per nm² at 2.65 Å, Ca–Ge 0.8 per nm² at 3.03 Å", "structure": {"cell_A": [[0.0, 11.061, 0.0], [-11.732, 0.0, 0.0], [0.0, 0.0, 56.0]], "symbols": "Ge Si Ge Si Ge Si Ge Si Ge Si Ge Si Ge Si Ge Si Ge Si Ge Si Ge Si Ge Si H H Ge Si Ge Si Ge Si Ge Si Ge Si Ge Si Ge Si Ge Si Ge Si Ge Si Ge Si Ge Si H H Ge Si Ge Si Ge Si Ge Si Ge Si Ge Si Ge Si Ge Si Ge Si Ge Si Ge Si Ge Si H H Ge Si Ge Si Ge Si Ge Si Ge Si Ge Si Ge Si Ge Si Ge Si Ge Si Ge Si Ge Si H H Ge Si Ge Si Ge Si Ge Si Ge Si Ge Si Ge Si Ge Si Ge Si Ge Si Ge Si Ge Si H H Ge Si Ge Si Ge Si Ge Si Ge Si Ge Si Ge Si Ge Si Ge Si Ge Si Ge Si Ge Si H H O O O Ta Ta O O Ta O O O O Ca Ca Ta Ta O O O O O O O O Ta O O Ta Ta O O O O O O Ta Ta O O Ta O O O O Ca Ca Ta Ta O O O O O O O O Ta O O Ta Ta O O O O O O Ta Ta O O Ta O O O O Ca Ca Ta Ta O O O O O O O O Ta O O Ta Ta O O O O O O Ta Ta O O Ta O O O O Ca Ca Ta Ta O O O O O O O O Ta O O Ta Ta O O O O O O Ta Ta O O Ta O O O O Ca Ca Ta Ta O O O O O O O O Ta O O Ta Ta O O O O O O Ta Ta O O Ta O O O O Ca Ca Ta Ta O O O O O O O O Ta O O Ta Ta O O O", "substrate_atoms": 156, "positions_from_the_learned_potential_A": [[-5.86, 2.75, 7.81], [-3.9, 1.4, 7.79], [-7.81, 0.0, 9.73], [-5.86, 4.15, 9.73], [-5.86, 2.77, 11.68], [-7.82, 1.38, 11.68], [-7.82, 0.0, 13.64], [-5.87, 4.15, 13.64], [-5.87, 2.77, 15.59], [-7.82, 1.38, 15.59], [-7.82, 5.53, 17.55], [-5.87, 4.15, 17.55], [-5.87, 2.77, 19.5], [-7.82, 1.38, 19.5], [-7.82, 0.0, 21.46], [-5.87, 4.15, 21.46], [-5.87, 2.77, 23.41], [-7.82, 1.38, 23.41], [-7.83, 11.02, 25.29], [-5.82, 4.19, 25.33], [-5.86, 2.77, 27.23], [-7.87, 1.53, 27.06], [-7.87, 0.03, 28.77], [-5.93, 4.11, 29.17], [-5.86, 3.64, 6.56], [-3.9, 0.52, 6.59], [-5.86, 8.28, 7.81], [-3.9, 6.93, 7.79], [-7.81, 5.53, 9.73], [-5.86, 9.68, 9.73], [-5.86, 8.3, 11.68], [-7.82, 6.91, 11.68], [-7.82, 5.53, 13.64], [-5.87, 9.68, 13.64], [-5.87, 8.3, 15.59], [-7.82, 6.91, 15.59], [-7.82, 11.06, 17.55], [-5.87, 9.68, 17.55], [-5.87, 8.3, 19.5], [-7.82, 6.91, 19.5], [-7.82, 5.53, 21.46], [-5.87, 9.68, 21.46], [-5.87, 8.3, 23.41], [-7.82, 6.91, 23.41], [-7.84, 5.49, 25.32], [-5.83, 9.67, 25.39], [-5.79, 8.14, 27.26], [-7.86, 6.99, 27.16], [-7.74, 5.75, 29.12], [-5.99, 9.74, 29.0], [-5.86, 9.17, 6.56], [-3.9, 6.05, 6.59], [-1.95, 2.75, 7.81], [-11.72, 1.4, 7.79], [-3.9, 0.0, 9.73], [-1.95, 4.15, 9.73], [-1.95, 2.77, 11.68], [-3.91, 1.38, 11.68], [-3.91, 0.0, 13.64], [-1.96, 4.15, 13.64], [-1.96, 2.77, 15.59], [-3.91, 1.38, 15.59], [-3.91, 5.53, 17.55], [-1.96, 4.15, 17.55], [-1.96, 2.77, 19.5], [-3.91, 1.38, 19.5], [-3.91, 0.0, 21.46], [-1.96, 4.15, 21.46], [-1.96, 2.77, 23.41], [-3.91, 1.38, 23.41], [-3.87, 11.06, 25.4], [-1.95, 4.11, 25.4], [-1.91, 2.68, 27.37], [-3.92, 1.35, 27.42], [-4.04, 11.0, 29.43], [-1.86, 4.4, 29.02], [-1.95, 3.64, 6.56], [-11.72, 0.52, 6.59], [-1.95, 8.28, 7.81], [-11.72, 6.93, 7.79], [-3.9, 5.53, 9.73], [-1.95, 9.68, 9.73], [-1.95, 8.3, 11.68], [-3.91, 6.91, 11.68], [-3.91, 5.53, 13.64], [-1.96, 9.68, 13.64], [-1.96, 8.3, 15.59], [-3.91, 6.91, 15.59], [-3.91, 11.06, 17.55], [-1.96, 9.68, 17.55], [-1.96, 8.3, 19.5], [-3.91, 6.91, 19.5], [-3.91, 5.53, 21.46], [-1.96, 9.68, 21.46], [-1.96, 8.3, 23.41], [-3.91, 6.91, 23.41], [-3.86, 5.56, 25.42], [-1.96, 9.6, 25.47], [-1.97, 8.47, 27.64], [-3.78, 6.85, 27.47], [-3.91, 5.48, 29.52], [-1.77, 10.24, 30.34], [-1.95, 9.17, 6.56], [-11.72, 6.05, 6.59], [-9.77, 2.75, 7.81], [-7.81, 1.4, 7.79], [-11.72, 0.0, 9.73], [-9.77, 4.15, 9.73], [-9.77, 2.77, 11.68], [-11.73, 1.38, 11.68], [0.0, 0.0, 13.64], [-9.78, 4.15, 13.64], [-9.78, 2.77, 15.59], [0.0, 1.38, 15.59], [0.0, 5.53, 17.55], [-9.78, 4.15, 17.55], [-9.78, 2.77, 19.5], [0.0, 1.38, 19.5], [0.0, 0.0, 21.46], [-9.78, 4.15, 21.46], [-9.78, 2.77, 23.41], [0.0, 1.38, 23.41], [-0.03, 11.06, 25.4], [-9.84, 4.18, 25.36], [-9.83, 2.82, 27.32], [-11.68, 1.29, 27.44], [-11.44, 0.29, 29.65], [-9.7, 4.33, 29.23], [-9.77, 3.64, 6.56], [-7.81, 0.52, 6.59], [-9.77, 8.28, 7.81], [-7.81, 6.93, 7.79], [-11.72, 5.53, 9.73], [-9.77, 9.68, 9.73], [-9.77, 8.3, 11.68], [-11.73, 6.91, 11.68], [0.0, 5.53, 13.64], [-9.78, 9.68, 13.64], [-9.78, 8.3, 15.59], [0.0, 6.91, 15.59], [0.0, 11.06, 17.55], [-9.78, 9.68, 17.55], [-9.78, 8.3, 19.5], [0.0, 6.91, 19.5], [0.0, 5.53, 21.46], [-9.78, 9.68, 21.46], [-9.78, 8.3, 23.41], [0.0, 6.91, 23.41], [-0.05, 5.57, 25.4], [-9.81, 9.68, 25.37], [-9.88, 8.28, 27.29], [-0.12, 6.92, 27.4], [-11.67, 5.7, 29.48], [-9.71, 9.66, 29.24], [-9.77, 9.17, 6.56], [-7.81, 6.05, 6.59], [-1.63, 4.31, 49.38], [-0.13, 1.84, 49.44], [-3.13, 6.77, 49.43], [-1.62, 6.11, 48.73], [-1.63, 2.51, 48.73], [-11.65, 6.9, 49.06], [-3.34, 1.72, 49.06], [-1.63, 9.84, 48.05], [-6.23, 6.02, 48.83], [-8.77, 2.6, 48.82], [-11.62, 9.55, 48.71], [-3.36, 10.13, 48.71], [-10.3, 0.72, 48.12], [-4.69, 7.9, 48.11], [-4.47, 0.7, 47.79], [-10.52, 7.92, 47.79], [-1.36, 0.63, 47.6], [-6.97, 8.21, 47.68], [-8.02, 0.41, 47.68], [-1.89, 7.99, 47.61], [-5.6, 10.28, 47.41], [-9.39, 9.4, 47.42], [-1.61, 3.0, 46.89], [-1.64, 5.63, 46.89], [-7.49, 9.84, 46.8], [-5.82, 1.96, 47.69], [-9.17, 6.66, 47.7], [-7.79, 2.44, 47.37], [-7.2, 6.18, 47.38], [-5.66, 6.38, 46.2], [-9.34, 2.24, 46.2], [-7.5, 4.31, 46.96], [-1.64, 9.84, 46.07], [-11.35, 7.64, 46.14], [-3.64, 0.98, 46.14], [-1.63, 0.82, 45.58], [-1.63, 7.8, 45.58], [-11.55, 1.17, 45.58], [-3.45, 7.45, 45.59], [-1.63, 4.31, 45.39], [-7.25, 11.05, 45.24], [-7.74, 8.63, 45.25], [-11.48, 4.01, 45.22], [-3.51, 4.62, 45.23], [-10.3, 6.08, 44.47], [-4.7, 2.54, 44.47], [-4.64, 6.14, 44.61], [-10.35, 2.49, 44.61], [-1.17, 6.15, 44.57], [-7.07, 2.59, 44.64], [-7.92, 6.04, 44.63], [-2.09, 2.47, 44.57], [-5.57, 4.62, 43.87], [-9.42, 4.0, 43.87], [-1.58, 8.54, 43.85], [-1.67, 0.08, 43.85], [-7.5, 4.31, 43.73], [-5.64, 7.44, 43.58], [-9.35, 1.18, 43.58], [-7.5, 7.93, 43.53], [-7.5, 0.69, 43.53], [-5.64, 0.86, 43.09], [-9.35, 7.76, 43.09], [-7.5, 9.84, 42.99], [-1.63, 4.31, 43.07], [-11.5, 2.23, 42.96], [-3.5, 6.39, 42.96], [-1.62, 6.22, 42.53], [-1.64, 2.4, 42.53], [-11.51, 6.72, 42.48], [-3.49, 1.91, 42.48], [-1.63, 9.84, 42.33], [-7.48, 5.59, 42.22], [-7.51, 3.03, 42.21], [-11.48, 9.55, 42.12], [-3.51, 10.14, 42.13], [-10.43, 0.63, 41.47], [-4.57, 8.0, 41.47], [-4.56, 0.61, 41.47], [-10.43, 8.02, 41.47], [-1.24, 0.64, 41.47], [-7.11, 7.99, 41.47], [-7.89, 0.63, 41.47], [-2.02, 7.98, 41.47], [-5.6, 10.12, 40.83], [-9.39, 9.56, 40.83], [-1.67, 3.03, 40.73], [-1.59, 5.59, 40.73], [-7.5, 9.84, 40.62], [-5.64, 1.91, 40.47], [-9.35, 6.71, 40.47], [-7.5, 2.4, 40.42], [-7.5, 6.22, 40.42], [-5.64, 6.39, 39.98], [-9.35, 2.23, 39.98], [-7.5, 4.31, 39.88], [-1.63, 9.84, 39.96], [-11.5, 7.76, 39.85], [-3.5, 0.86, 39.84], [-1.62, 0.69, 39.42], [-1.64, 7.93, 39.42], [-11.51, 1.19, 39.37], [-3.49, 7.44, 39.37], [-1.63, 4.31, 39.22], [-7.48, 0.06, 39.11], [-7.51, 8.56, 39.1], [-11.48, 4.02, 39.01], [-3.51, 4.61, 39.02], [-10.43, 6.16, 38.36], [-4.57, 2.47, 38.36], [-4.56, 6.14, 38.36], [-10.43, 2.49, 38.36], [-1.24, 6.17, 38.36], [-7.11, 2.46, 38.36], [-7.89, 6.16, 38.36], [-2.02, 2.45, 38.36], [-5.6, 4.59, 37.72], [-9.39, 4.03, 37.72], [-1.67, 8.57, 37.62], [-1.59, 0.06, 37.62], [-7.5, 4.31, 37.51], [-5.64, 7.44, 37.36], [-9.35, 1.18, 37.36], [-7.5, 7.93, 37.31], [-7.5, 0.69, 37.31], [-5.64, 0.86, 36.86], [-9.35, 7.76, 36.87], [-7.5, 9.84, 36.76], [-1.63, 4.31, 36.85], [-11.5, 2.23, 36.73], [-3.5, 6.39, 36.73], [-1.62, 6.22, 36.31], [-1.64, 2.4, 36.31], [-11.5, 6.75, 36.28], [-3.5, 1.95, 36.22], [-1.63, 9.83, 36.1], [-7.5, 5.56, 35.94], [-7.55, 3.0, 35.99], [-11.45, 9.58, 35.94], [-3.52, 10.16, 35.93], [-10.45, 0.6, 35.28], [-4.51, 8.02, 35.31], [-4.58, 0.59, 35.27], [-10.48, 8.03, 35.28], [-1.23, 0.66, 35.25], [-7.1, 7.97, 35.27], [-7.9, 0.61, 35.17], [-1.99, 7.94, 35.17], [-5.6, 10.11, 34.63], [-9.38, 9.54, 34.61], [-1.47, 2.92, 34.44], [-1.42, 5.4, 34.64], [-7.5, 9.77, 34.45], [-5.69, 1.93, 34.22], [-9.43, 6.64, 34.31], [-7.51, 2.43, 34.24], [-7.56, 6.25, 34.18], [-5.61, 6.41, 33.81], [-9.37, 2.22, 33.65], [-7.6, 4.29, 33.62], [-1.65, 9.93, 33.76], [-11.45, 7.95, 33.55], [-3.54, 0.97, 33.69], [-1.68, 1.03, 33.23], [-1.56, 8.17, 33.01], [-11.46, 0.96, 32.95], [-3.45, 7.65, 32.98], [-1.43, 4.39, 33.01], [-7.4, 10.75, 32.79], [-7.59, 8.22, 32.99], [-11.33, 3.89, 32.45], [-3.35, 4.75, 32.76], [-10.57, 6.19, 32.27], [-4.4, 2.64, 32.2], [-4.48, 6.22, 32.25], [-10.34, 2.15, 31.99], [-1.15, 6.2, 32.29], [-7.01, 2.41, 32.04], [-8.13, 6.04, 32.05], [-2.01, 2.67, 32.11], [-5.67, 4.66, 31.9], [-9.33, 3.62, 30.77], [-1.55, 8.83, 31.22], [-2.08, 0.21, 31.58], [-7.4, 4.25, 31.37], [-5.67, 7.24, 31.11], [-8.99, 1.09, 31.27], [-7.48, 7.83, 31.14], [-7.05, 0.58, 31.19], [-5.17, 0.9, 30.75], [-9.12, 8.62, 30.45], [-6.57, 9.55, 30.62]], "relaxed_positions_A": [[-5.86, 2.75, 7.81], [-3.9, 1.4, 7.79], [-7.81, 0.0, 9.73], [-5.86, 4.15, 9.73], [-5.86, 2.77, 11.68], [-7.82, 1.38, 11.68], [-7.82, 0.0, 13.64], [-5.87, 4.15, 13.64], [-5.87, 2.77, 15.59], [-7.82, 1.38, 15.59], [-7.82, 5.53, 17.55], [-5.87, 4.15, 17.55], [-5.87, 2.77, 19.5], [-7.82, 1.38, 19.5], [-7.82, 0.0, 21.46], [-5.87, 4.15, 21.46], [-5.87, 2.77, 23.41], [-7.82, 1.38, 23.41], [-7.82, 11.0, 25.28], [-5.81, 4.19, 25.33], [-5.85, 2.77, 27.23], [-7.85, 1.54, 27.02], [-7.87, 0.08, 28.77], [-5.94, 4.12, 29.15], [-5.86, 3.64, 6.56], [-3.9, 0.52, 6.59], [-5.86, 8.28, 7.81], [-3.9, 6.93, 7.79], [-7.81, 5.53, 9.73], [-5.86, 9.68, 9.73], [-5.86, 8.3, 11.68], [-7.82, 6.91, 11.68], [-7.82, 5.53, 13.64], [-5.87, 9.68, 13.64], [-5.87, 8.3, 15.59], [-7.82, 6.91, 15.59], [-7.82, 11.06, 17.55], [-5.87, 9.68, 17.55], [-5.87, 8.3, 19.5], [-7.82, 6.91, 19.5], [-7.82, 5.53, 21.46], [-5.87, 9.68, 21.46], [-5.87, 8.3, 23.41], [-7.82, 6.91, 23.41], [-7.83, 5.48, 25.31], [-5.81, 9.67, 25.39], [-5.8, 8.14, 27.27], [-7.86, 6.99, 27.13], [-7.73, 5.8, 29.14], [-5.99, 9.76, 28.96], [-5.86, 9.17, 6.56], [-3.9, 6.05, 6.59], [-1.95, 2.75, 7.81], [-11.72, 1.4, 7.79], [-3.9, 0.0, 9.73], [-1.95, 4.15, 9.73], [-1.95, 2.77, 11.68], [-3.91, 1.38, 11.68], [-3.91, 0.0, 13.64], [-1.96, 4.15, 13.64], [-1.96, 2.77, 15.59], [-3.91, 1.38, 15.59], [-3.91, 5.53, 17.55], [-1.96, 4.15, 17.55], [-1.96, 2.77, 19.5], [-3.91, 1.38, 19.5], [-3.91, 0.0, 21.46], [-1.96, 4.15, 21.46], [-1.96, 2.77, 23.41], [-3.91, 1.38, 23.41], [-3.86, 11.06, 25.4], [-1.94, 4.13, 25.38], [-1.88, 2.7, 27.37], [-3.89, 1.38, 27.4], [-4.02, 10.99, 29.37], [-1.81, 4.44, 28.97], [-1.95, 3.64, 6.56], [-11.72, 0.52, 6.59], [-1.95, 8.28, 7.81], [-11.72, 6.93, 7.79], [-3.9, 5.53, 9.73], [-1.95, 9.68, 9.73], [-1.95, 8.3, 11.68], [-3.91, 6.91, 11.68], [-3.91, 5.53, 13.64], [-1.96, 9.68, 13.64], [-1.96, 8.3, 15.59], [-3.91, 6.91, 15.59], [-3.91, 11.06, 17.55], [-1.96, 9.68, 17.55], [-1.96, 8.3, 19.5], [-3.91, 6.91, 19.5], [-3.91, 5.53, 21.46], [-1.96, 9.68, 21.46], [-1.96, 8.3, 23.41], [-3.91, 6.91, 23.41], [-3.85, 5.56, 25.42], [-1.95, 9.61, 25.47], [-1.98, 8.52, 27.67], [-3.77, 6.88, 27.45], [-3.89, 5.46, 29.5], [-1.8, 10.22, 30.27], [-1.95, 9.17, 6.56], [-11.72, 6.05, 6.59], [-9.77, 2.75, 7.81], [-7.81, 1.4, 7.79], [-11.72, 0.0, 9.73], [-9.77, 4.15, 9.73], [-9.77, 2.77, 11.68], [-11.73, 1.38, 11.68], [0.0, 0.0, 13.64], [-9.78, 4.15, 13.64], [-9.78, 2.77, 15.59], [0.0, 1.38, 15.59], [0.0, 5.53, 17.55], [-9.78, 4.15, 17.55], [-9.78, 2.77, 19.5], [0.0, 1.38, 19.5], [0.0, 0.0, 21.46], [-9.78, 4.15, 21.46], [-9.78, 2.77, 23.41], [0.0, 1.38, 23.41], [-0.02, 11.07, 25.41], [-9.84, 4.2, 25.35], [-9.79, 2.84, 27.31], [-11.65, 1.31, 27.45], [-11.45, 0.31, 29.68], [-9.69, 4.33, 29.2], [-9.77, 3.64, 6.56], [-7.81, 0.52, 6.59], [-9.77, 8.28, 7.81], [-7.81, 6.93, 7.79], [-11.72, 5.53, 9.73], [-9.77, 9.68, 9.73], [-9.77, 8.3, 11.68], [-11.73, 6.91, 11.68], [0.0, 5.53, 13.64], [-9.78, 9.68, 13.64], [-9.78, 8.3, 15.59], [0.0, 6.91, 15.59], [0.0, 11.06, 17.55], [-9.78, 9.68, 17.55], [-9.78, 8.3, 19.5], [0.0, 6.91, 19.5], [0.0, 5.53, 21.46], [-9.78, 9.68, 21.46], [-9.78, 8.3, 23.41], [0.0, 6.91, 23.41], [-0.04, 5.59, 25.4], [-9.81, 9.69, 25.35], [-9.86, 8.31, 27.3], [-0.12, 6.98, 27.36], [-11.63, 5.76, 29.46], [-9.7, 9.69, 29.24], [-9.77, 9.17, 6.56], [-7.81, 6.05, 6.59], [-1.65, 4.3, 49.35], [-0.15, 1.83, 49.41], [-3.15, 6.76, 49.4], [-1.64, 6.09, 48.7], [-1.65, 2.5, 48.7], [-11.67, 6.89, 49.03], [-3.36, 1.71, 49.03], [-1.65, 9.83, 48.02], [-6.25, 6.01, 48.8], [-8.79, 2.59, 48.79], [-11.64, 9.54, 48.68], [-3.38, 10.12, 48.68], [-10.32, 0.7, 48.09], [-4.71, 7.89, 48.08], [-4.49, 0.69, 47.75], [-10.54, 7.91, 47.76], [-1.38, 0.62, 47.57], [-6.99, 8.2, 47.65], [-8.04, 0.4, 47.64], [-1.91, 7.98, 47.57], [-5.62, 10.26, 47.38], [-9.41, 9.39, 47.38], [-1.63, 2.98, 46.86], [-1.66, 5.62, 46.86], [-7.51, 9.83, 46.77], [-5.84, 1.95, 47.66], [-9.19, 6.65, 47.67], [-7.81, 2.43, 47.34], [-7.22, 6.17, 47.35], [-5.68, 6.37, 46.17], [-9.36, 2.23, 46.17], [-7.52, 4.3, 46.93], [-1.65, 9.83, 46.04], [-11.37, 7.63, 46.11], [-3.66, 0.97, 46.11], [-1.65, 0.81, 45.55], [-1.65, 7.78, 45.55], [-11.57, 1.16, 45.55], [-3.47, 7.44, 45.55], [-1.65, 4.3, 45.36], [-7.27, 11.04, 45.21], [-7.76, 8.62, 45.21], [-11.5, 4.0, 45.19], [-3.53, 4.61, 45.2], [-10.32, 6.07, 44.44], [-4.72, 2.53, 44.44], [-4.66, 6.12, 44.58], [-10.37, 2.48, 44.58], [-1.19, 6.14, 44.54], [-7.09, 2.58, 44.6], [-7.94, 6.03, 44.6], [-2.11, 2.46, 44.54], [-5.59, 4.61, 43.84], [-9.44, 3.99, 43.84], [-1.6, 8.53, 43.82], [-1.69, 0.07, 43.82], [-7.52, 4.3, 43.7], [-5.66, 7.43, 43.55], [-9.37, 1.17, 43.55], [-7.52, 7.92, 43.5], [-7.52, 0.68, 43.5], [-5.66, 0.85, 43.06], [-9.37, 7.75, 43.06], [-7.51, 9.83, 42.96], [-1.65, 4.3, 43.04], [-11.52, 2.22, 42.92], [-3.51, 6.38, 42.92], [-1.64, 6.21, 42.5], [-1.66, 2.39, 42.5], [-11.53, 6.71, 42.45], [-3.51, 1.9, 42.45], [-1.65, 9.83, 42.3], [-7.5, 5.58, 42.19], [-7.53, 3.02, 42.18], [-11.5, 9.54, 42.09], [-3.53, 10.13, 42.1], [-10.45, 0.62, 41.44], [-4.59, 7.99, 41.44], [-4.58, 0.6, 41.44], [-10.45, 8.01, 41.44], [-1.26, 0.63, 41.44], [-7.13, 7.98, 41.44], [-7.91, 0.62, 41.44], [-2.04, 7.97, 41.44], [-5.62, 10.11, 40.8], [-9.41, 9.55, 40.8], [-1.69, 3.02, 40.7], [-1.61, 5.57, 40.7], [-7.52, 9.83, 40.59], [-5.66, 1.9, 40.44], [-9.37, 6.7, 40.44], [-7.52, 2.39, 40.39], [-7.52, 6.21, 40.39], [-5.66, 6.38, 39.94], [-9.37, 2.22, 39.95], [-7.51, 4.3, 39.84], [-1.65, 9.83, 39.93], [-11.52, 7.75, 39.81], [-3.51, 0.85, 39.81], [-1.64, 0.68, 39.39], [-1.66, 7.92, 39.39], [-11.53, 1.18, 39.34], [-3.51, 7.43, 39.34], [-1.65, 4.3, 39.19], [-7.5, 0.05, 39.07], [-7.53, 8.55, 39.07], [-11.5, 4.0, 38.98], [-3.53, 4.6, 38.99], [-10.45, 6.15, 38.33], [-4.59, 2.46, 38.33], [-4.58, 6.13, 38.32], [-10.45, 2.48, 38.33], [-1.26, 6.16, 38.33], [-7.13, 2.45, 38.33], [-7.91, 6.15, 38.33], [-2.04, 2.44, 38.33], [-5.62, 4.58, 37.69], [-9.41, 4.02, 37.69], [-1.69, 8.55, 37.59], [-1.61, 0.04, 37.59], [-7.52, 4.3, 37.48], [-5.66, 7.43, 37.33], [-9.37, 1.17, 37.33], [-7.52, 7.92, 37.28], [-7.52, 0.68, 37.28], [-5.66, 0.85, 36.83], [-9.37, 7.75, 36.84], [-7.51, 9.83, 36.73], [-1.65, 4.3, 36.82], [-11.52, 2.22, 36.7], [-3.51, 6.38, 36.7], [-1.64, 6.21, 36.27], [-1.66, 2.39, 36.27], [-11.52, 6.73, 36.26], [-3.52, 1.94, 36.21], [-1.65, 9.82, 36.02], [-7.52, 5.56, 35.93], [-7.56, 2.99, 35.98], [-11.47, 9.57, 35.93], [-3.54, 10.15, 35.92], [-10.47, 0.58, 35.21], [-4.53, 8.0, 35.24], [-4.6, 0.58, 35.23], [-10.5, 8.02, 35.24], [-1.24, 0.65, 35.23], [-7.11, 7.95, 35.26], [-7.92, 0.6, 35.16], [-2.01, 7.93, 35.15], [-5.61, 10.09, 34.6], [-9.39, 9.52, 34.59], [-1.5, 2.91, 34.43], [-1.46, 5.39, 34.61], [-7.51, 9.76, 34.41], [-5.74, 1.9, 34.2], [-9.44, 6.63, 34.3], [-7.56, 2.42, 34.2], [-7.56, 6.25, 34.15], [-5.62, 6.37, 33.79], [-9.39, 2.2, 33.61], [-7.62, 4.3, 33.62], [-1.68, 9.91, 33.77], [-11.47, 7.97, 33.54], [-3.54, 0.95, 33.68], [-1.69, 0.98, 33.19], [-1.59, 8.14, 32.94], [-11.48, 0.94, 32.96], [-3.47, 7.64, 32.95], [-1.46, 4.35, 32.99], [-7.42, 10.75, 32.77], [-7.59, 8.19, 32.99], [-11.36, 3.88, 32.43], [-3.36, 4.73, 32.72], [-10.58, 6.18, 32.28], [-4.43, 2.63, 32.2], [-4.5, 6.21, 32.2], [-10.37, 2.1, 31.9], [-1.17, 6.2, 32.3], [-7.05, 2.41, 32.03], [-8.14, 6.05, 32.04], [-2.02, 2.64, 32.1], [-5.7, 4.66, 31.86], [-9.36, 3.58, 30.75], [-1.56, 8.82, 31.18], [-2.08, 0.17, 31.56], [-7.44, 4.25, 31.33], [-5.67, 7.26, 31.1], [-9.0, 1.06, 31.27], [-7.48, 7.84, 31.12], [-7.03, 0.59, 31.17], [-5.17, 0.91, 30.75], [-9.12, 8.65, 30.46], [-6.57, 9.56, 30.6]], "largest_force_eV_per_A": 0.03}, "notes_on_the_results": {"warnings": ["Alone, the slab of SiGe has states deep in its gap, as a face that isn't fully reconstructed does. Its bare levels, the dipole and the work may therefore be far from a real surface's, and so may the line-up where the crystals hardly bond.", "CaTa₄O₁₁'s bare levels, and so the dipole, are those of its partly filled plane, and may be far from a real surface's. So may the line-up, where the crystals hardly bond."]}, "run_times": ["structure search with the learned potential PET-MAD and D3 (348 atoms): 1,732 s on 16 vCPUs (AMD EPYC).", "r²SCAN+rVV10 potentials and edges of a bulk crystal in our DFT code, 2 runs (2 to 32 atoms): 3 to 14 s each on 16 vCPUs (AMD EPYC).", "HSE06 band edges of a bulk crystal in our DFT code (2 atoms): 4 s on 16 vCPUs (AMD EPYC).", "HSE06 band edges of a bulk crystal in our DFT code (32 atoms): 20 s on 60 vCPUs (AMD EPYC).", "r²SCAN+rVV10 relaxation of a slab in our DFT code, 5 runs (156 to 348 atoms): 190 to 3,154 s each on 16 vCPUs (AMD EPYC, Intel Xeon).", "r²SCAN+rVV10 single point of a slab in our DFT code, 5 runs (156 to 348 atoms): 112 to 406 s each on 16 vCPUs (AMD EPYC, Intel Xeon).", "r²SCAN+rVV10 relaxation of a slab in our DFT code, 2 runs (348 atoms): 1,009 to 2,085 s each on 60 vCPUs (AMD EPYC, Intel Xeon).", "r²SCAN+rVV10 single point of a slab in our DFT code, 2 runs (348 atoms): 191 to 332 s each on 60 vCPUs (AMD EPYC)."]}